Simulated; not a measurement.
{"formula": "La7Rh2Te2", "space_group": "Cm", "property": "a calculation that gave no result", "of": {"calculation": "the analysis of the shells"}, "method": {"name": "the analysis of the shells, for the crystal as relaxed in r²SCAN", "program": "dft"}, "caution": "The crystal's structure or ground state is in some doubt; see the notes after the results.", "structure": {"cell": {"a": 19.327, "b": 4.114, "c": 10.108, "beta": 119.71}, "sites": [["La", "2a", 0, 0, 0], ["La", "2a", 0.0286, 0, 0.6719], ["La", "2a", 0.2145, 0, 0.0656], ["La", "2a", 0.346, 0, 0.6049], ["La", "2a", 0.4755, 0, 0.3202], ["La", "2a", 0.6608, 0, 0.3224], ["La", "2a", 0.7007, 0, 0.7083], ["Rh", "2a", 0.1051, 0, 0.4708], ["Rh", "2a", 0.6045, 0, 0.8901], ["Te", "2a", 0.352, 0, 0.9428], ["Te", "2a", 0.844, 0, 0.3463]], "relaxed_in": "r²SCAN", "starting_structure": "a guess, made by putting other elements into another crystal's structure, and relaxing or resizing it with learned potentials"}, "ground_state": {"method": "r²SCAN", "program": "dft", "energy_above_hull_meV_per_atom": 53, "magnetic_order": "ferrimagnetic", "kind_of_order_is_decided_in_this_method": false}, "notes_on_the_results": {"notes": ["The DFT code has no result, since this run didn't finish.", "The remaining notes are on the crystal's structure and ground state.", "The crystal's relaxation began in space group Imm2 with 11 atoms in the primitive cell, and didn't keep that symmetry.", "DFT often gives a metal weak moments that the real one lacks, so this one's may not be real.", "Against the structure on which the magnetic orders were first compared, the lowest one's relaxation strains the crystal by up to 2.1% and shifts atoms by up to 0.56 Å."]}, "run_times": {"this_calculation": ["r²SCAN single point with density of states, 2 runs (22 atoms, 9×9×9 k-mesh, 17×17×17 k-mesh for the density of states, spin-polarised): 97 min to 1.8 h each on 32 vCPUs (AMD EPYC).", "r²SCAN single point with density of states, out of memory (22 atoms, 14×14×14 k-mesh, 17×17×17 k-mesh for the density of states, spin-polarised): 46 s on 16 vCPUs (AMD EPYC).", "Together these used 110 vCPU-hours."]}}